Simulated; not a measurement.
{"series": "On Ni(111) with an adatom, one Ni atom takes 2 Cl and then one N₂H₄ after another", "what_changes": "their number", "about": "These values are gathered from the members' own records, and the series may have further members that aren't given here. A pair of members is compared in the methods that have both. The methods disagree on it if two put it in opposite orders, each by more than any stated margin, and it's otherwise too close to tell if one is within that margin. Signs are counted likewise. A percentage is null where the mean size is within the margin. Agreement between methods doesn't show that they're right.", "quantities": [{"quantity": "the energy to take up the last ligand, in eV", "methods_and_checks": ["A model of a step in thermal atomic layer etching. Materials and reagents are varied systematically, so this pair needn't be a known or workable etch. Each value is the energy of its equation's right side less the left, so a large positive one is a very unfavourable step. What isn't in square brackets is a gas. Each gas is the one written molecule, though some would condense or form dimers, as those of Al and Ga do strongly. Plane-wave PAW DFT, with no zero-point terms. Learned potentials proposed the structures, r²SCAN+rVV10 converged them, and any other method is a single point on those. RPBE has no dispersion term, so can put a state that dispersion binds, as it does a large adsorbed molecule, far too high. This sort of step hasn't been checked against measurements on surfaces."], "members": [{"member": "1", "note": "[Ni with 2 Cl] + N₂H₄ → [Ni with 2 Cl and 1 N₂H₄].", "r²SCAN+rVV10": -1.74, "rev-vdW-DF2": -1.46, "RPBE": -0.52}, {"member": "2", "note": "[Ni with 2 Cl and 1 N₂H₄] + N₂H₄ → [Ni with 2 Cl and 2 N₂H₄]. By a learned potential, the surface with 2 Cl and 2 N₂H₄ on its Ni atom is metastable by about 0.4 eV.", "r²SCAN+rVV10": -1.55, "rev-vdW-DF2": -1.17, "RPBE": -0.25}], "agreement": {"margin": 0.03, "rev-vdW-DF2 against r²SCAN+rVV10": {"on_each_member's_sign": {"agree": 2, "disagree": 0}, "on_each_pair's_order": {"agree": 1, "disagree": 0}, "mean_difference": 0.33, "mean_absolute_difference_as_percent_of_the_mean_size": 20.1, "mean_absolute_difference_in_changes_between_members_as_percent_of_their_mean_size": 52.6}, "RPBE against r²SCAN+rVV10": {"on_each_member's_sign": {"agree": 2, "disagree": 0}, "on_each_pair's_order": {"agree": 1, "disagree": 0}, "mean_difference": 1.26, "mean_absolute_difference_as_percent_of_the_mean_size": 76.6, "mean_absolute_difference_in_changes_between_members_as_percent_of_their_mean_size": 42.1}}}, {"quantity": "the energy for the atom to leave with its ligands, in eV", "methods_and_checks": ["A model of a step in thermal atomic layer etching. Materials and reagents are varied systematically, so this pair needn't be a known or workable etch. Each value is the energy of its equation's right side less the left, so a large positive one is a very unfavourable step. What isn't in square brackets is a gas. Each gas is the one written molecule, though some would condense or form dimers, as those of Al and Ga do strongly. Plane-wave PAW DFT, with no zero-point terms. Learned potentials proposed the structures, r²SCAN+rVV10 converged them, and any other method is a single point on those. RPBE has no dispersion term, so can put a state that dispersion binds, as it does a large adsorbed molecule, far too high. This sort of step hasn't been checked against measurements on surfaces."], "members": [{"member": "1", "note": "[Ni with 2 Cl and 1 N₂H₄] → [flat surface] + NiCl₂(N₂H₄).", "r²SCAN+rVV10": 3.66, "rev-vdW-DF2": 3.49, "RPBE": 1.59}, {"member": "2", "note": "[Ni with 2 Cl and 2 N₂H₄] → [flat surface] + NiCl₂(N₂H₄)₂. In r²SCAN+rVV10 another spin of NiCl₂(N₂H₄)₂ lies within 0.3 eV, which the other methods didn't calculate and may prefer. By a learned potential, the surface with 2 Cl and 2 N₂H₄ on its Ni atom is metastable by about 0.4 eV.", "r²SCAN+rVV10": 3.72, "rev-vdW-DF2": 2.83, "RPBE": 0.64}], "agreement": {"margin": 0.03, "rev-vdW-DF2 against r²SCAN+rVV10": {"on_each_member's_sign": {"agree": 2, "disagree": 0}, "on_each_pair's_order": {"agree": 0, "disagree": 1}, "mean_difference": -0.53, "mean_absolute_difference_as_percent_of_the_mean_size": 14.4, "mean_absolute_difference_in_changes_between_members_as_percent_of_their_mean_size": 1200.0}, "RPBE against r²SCAN+rVV10": {"on_each_member's_sign": {"agree": 2, "disagree": 0}, "on_each_pair's_order": {"agree": 0, "disagree": 1}, "mean_difference": -2.58, "mean_absolute_difference_as_percent_of_the_mean_size": 69.8, "mean_absolute_difference_in_changes_between_members_as_percent_of_their_mean_size": 1683.3}}}, {"quantity": "the energy of the whole removal from this site, in eV", "methods_and_checks": ["A model of a step in thermal atomic layer etching. Materials and reagents are varied systematically, so this pair needn't be a known or workable etch. Each value is the energy of its equation's right side less the left, so a large positive one is a very unfavourable step. What isn't in square brackets is a gas. Each gas is the one written molecule, though some would condense or form dimers, as those of Al and Ga do strongly. Plane-wave PAW DFT, with no zero-point terms. Learned potentials proposed the structures, r²SCAN+rVV10 converged them, and any other method is a single point on those. RPBE has no dispersion term, so can put a state that dispersion binds, as it does a large adsorbed molecule, far too high. This sort of step hasn't been checked against measurements on surfaces."], "members": [{"member": "1", "note": "[surface] + 2 HCl + N₂H₄ → [flat surface] + NiCl₂(N₂H₄) + H₂.", "r²SCAN+rVV10": -1.63, "rev-vdW-DF2": -0.87, "RPBE": -0.95}, {"member": "2", "note": "[surface] + 2 HCl + 2 N₂H₄ → [flat surface] + NiCl₂(N₂H₄)₂ + H₂. In r²SCAN+rVV10 another spin of NiCl₂(N₂H₄)₂ lies within 0.3 eV, which the other methods didn't calculate and may prefer.", "r²SCAN+rVV10": -3.12, "rev-vdW-DF2": -2.71, "RPBE": -2.14}], "agreement": {"margin": 0.03, "rev-vdW-DF2 against r²SCAN+rVV10": {"on_each_member's_sign": {"agree": 2, "disagree": 0}, "on_each_pair's_order": {"agree": 1, "disagree": 0}, "mean_difference": 0.585, "mean_absolute_difference_as_percent_of_the_mean_size": 24.6, "mean_absolute_difference_in_changes_between_members_as_percent_of_their_mean_size": 23.5}, "RPBE against r²SCAN+rVV10": {"on_each_member's_sign": {"agree": 2, "disagree": 0}, "on_each_pair's_order": {"agree": 1, "disagree": 0}, "mean_difference": 0.83, "mean_absolute_difference_as_percent_of_the_mean_size": 34.9, "mean_absolute_difference_in_changes_between_members_as_percent_of_their_mean_size": 20.1}}}, {"quantity": "the energy of the whole removal from the bulk crystal, in eV", "methods_and_checks": ["A model of a step in thermal atomic layer etching. Materials and reagents are varied systematically, so this pair needn't be a known or workable etch. Each value is the energy of its equation's right side less the left, so a large positive one is a very unfavourable step. What isn't in square brackets is a gas. Each gas is the one written molecule, though some would condense or form dimers, as those of Al and Ga do strongly. Plane-wave PAW DFT, with no zero-point terms. Learned potentials proposed the structures, r²SCAN+rVV10 converged them, and any other method is a single point on those. RPBE has no dispersion term, so can put a state that dispersion binds, as it does a large adsorbed molecule, far too high. This sort of step hasn't been checked against measurements on surfaces."], "members": [{"member": "1", "note": "[Ni's share of the crystal] + 2 HCl + N₂H₄ → NiCl₂(N₂H₄) + H₂.", "r²SCAN+rVV10": -0.33, "rev-vdW-DF2": 0.27, "RPBE": 0.04}, {"member": "2", "note": "[Ni's share of the crystal] + 2 HCl + 2 N₂H₄ → NiCl₂(N₂H₄)₂ + H₂. In r²SCAN+rVV10 another spin of NiCl₂(N₂H₄)₂ lies within 0.3 eV, which the other methods didn't calculate and may prefer.", "r²SCAN+rVV10": -1.81, "rev-vdW-DF2": -1.57, "RPBE": -1.14}], "agreement": {"margin": 0.03, "rev-vdW-DF2 against r²SCAN+rVV10": {"on_each_member's_sign": {"agree": 1, "disagree": 1}, "on_each_pair's_order": {"agree": 1, "disagree": 0}, "mean_difference": 0.42, "mean_absolute_difference_as_percent_of_the_mean_size": 39.3, "mean_absolute_difference_in_changes_between_members_as_percent_of_their_mean_size": 24.3}, "RPBE against r²SCAN+rVV10": {"on_each_member's_sign": {"agree": 1, "disagree": 1}, "on_each_pair's_order": {"agree": 1, "disagree": 0}, "mean_difference": 0.52, "mean_absolute_difference_as_percent_of_the_mean_size": 48.6, "mean_absolute_difference_in_changes_between_members_as_percent_of_their_mean_size": 20.3}}}]}